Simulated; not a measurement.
{"formula": "K2VP2S7", "space_group": "C2/m", "property": "Bader charges", "method": {"name": "r²SCAN+rVV10, with Bader's analysis of the density", "program": "our DFT code", "known_error": "In our tests on over 100 crystals, our DFT code's and VASP's mean charges of an element differed by 0.01 e in the median, and by about 0.3 e at most, in perchlorates, where our DFT code's match a calculation with all the electrons."}, "notes": ["Sites are numbered by element in the order of the structure's list, and are given only where an element's atoms differ by 0.05 e or more.", "A Bader charge is not an oxidation state: in a salt it's usually smaller, and in an alloy it also counts how the atoms share the space.", "Our own script averages the atoms' charges, and gives any maximum of the density on a bond between two like atoms of a non-metal or metalloid to those atoms.", "The remaining notes are on the crystal's structure and ground state.", "Without a U, the gap in r²SCAN+rVV10 of a compound with moments on an open d shell can be several times too narrow.", "r²SCAN+rVV10 can choose the wrong magnetic order, or give one to a crystal that really has none."], "structure": {"cell": {"a": 14.213, "b": 10.305, "c": 8.476, "beta": 110.06}, "sites": [["K", "8j", 0.17, 0.219, 0.6645], ["V", "4g", 0, 0.3192, 0], ["P", "4i", 0.0594, 0, 0.9411], ["P", "4i", 0.3923, 0, 0.6859], ["S", "4i", 0.0046, 0, 0.6925], ["S", "4i", 0.2673, 0, 0.4865], ["S", "4i", 0.3704, 0, 0.9195], ["S", "8j", 0.0286, 0.3316, 0.2971], ["S", "8j", 0.1372, 0.1664, 0.0375]], "relaxed_in": "r²SCAN+rVV10", "starting_structure": "a guess, made by putting other elements into another crystal's structure, and relaxing or resizing it with learned potentials"}, "values": {"mean_charges_e": {"K": 0.85, "V": 1.55, "P": 1.51, "S": -0.9}, "charges_of_unlike_sites_e": {"P1": 1.39, "P2": 1.63, "S1": -0.95, "S2": -0.97, "S3": -0.86, "S4": -0.87, "S5": -0.88}, "mean_basin_volumes_Å3": {"K": 21.6, "V": 10.0, "P": 10.5, "S": 30.7}}, "ground_state": {"method": "r²SCAN+rVV10", "program": "our DFT code", "energy_above_hull_meV_per_atom": 0, "magnetic_order": "antiferromagnetic"}, "run_times": {"this_property": ["Our DFT code, r²SCAN+rVV10 single point with Bader charges (24 atoms, 75 k-points, spin-polarised): 2.1 min on 16 vCPUs (Intel Xeon)."]}}